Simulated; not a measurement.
{"step": "NH3* + O* → NH2* + OH*", "face": "Rh(100)", "method": "r²SCAN+rVV10 single points in two plane-wave PAW programs, our DFT code and VASP 6.6.1 (at 600 eV, mostly on its GW or hard potentials, with real-space projectors and from a rough start in RPBE), on a saddle and the minima on its two sides, as rev-vdW-DF2 made them from a learned potential's path. They share the slab of 80 atoms, the k-mesh and the smearing. Both values are without spin, so that they can be compared. rev-vdW-DF2 found no moment at the saddle, though r²SCAN may have a lower, magnetic state. The minima needn't be the lowest states of the reactants and products, and a star marks what is adsorbed. This tests the programs, and says nothing of the functional's own error.", "bonded": {"before": "N to 1 Rh; O to 2 Rh", "top": "N to 1 Rh; O to 2 Rh", "after": "N to 1 Rh; O to 2 Rh"}, "top_above_the_minimum_before_it_eV": {"our DFT code": 0.506, "VASP": 0.5, "difference": "0.006 eV, 1.2% of their mean size"}, "top_above_the_minimum_after_it_eV": {"our DFT code": 0.005, "VASP": 0.005, "difference": "0.000 eV, of values near zero"}, "run_times": ["r²SCAN+rVV10 single point on a slab in our DFT code, with a search for lower electronic states, 3 runs (85 atoms): 189 to 364 s each on 16 vCPUs (AMD EPYC, Intel Xeon)."]}